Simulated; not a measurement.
{"formula": "Sr2Sc2Si2O", "space_group": "I4/mmm", "property": "plasma frequency and Fermi velocity", "method": {"name": "r²SCAN", "program": "The DFT code and BoltzTraP2 26.3.1", "known_error": "In our tests on 28 metals, its plasma frequencies missed the measured ones by 13% in the median and were mostly too high, most of all in the magnets Fe and FeSn, at 1.7 and 2.6 times the measured."}, "notes": ["BoltzTraP2 interpolated the bands from 2208 irreducible k-points. The sums over the Fermi surface are at 300 K, without spin–orbit coupling. The plasma frequency is Drude's, unscreened. All electrons are taken to have one mean free path λ, which isn't calculated. Correlations that make electrons heavier are left out."], "caution": "Some of these results are doubtful; see the notes after them.", "structure": {"cell": {"a": 4.388, "c": 16.301}, "sites": [["Sr", "4e", 0, 0, 0.17], ["Sc", "4c", 0, 0.5, 0], ["Si", "4e", 0, 0, 0.3839], ["O", "2a", 0, 0, 0]], "relaxed_in": "r²SCAN", "starting_structure": "a guess, made by putting other elements into another crystal's structure, and relaxing or resizing it with learned potentials"}, "values": {"plasma_frequency_eV": 0.54, "rms_fermi_velocity_1e5_m_per_s": 3.18, "resistivity_times_mean_free_path_1e-16_ohm_m2": 668, "lowest_plasma_frequency_eV": 0.24, "highest_plasma_frequency_eV": 0.64, "resistivity_times_mean_free_path_along_best_axis_1e-16_ohm_m2": 504, "resistivity_times_mean_free_path_along_worst_axis_1e-16_ohm_m2": null}, "ground_state": {"method": "r²SCAN", "program": "dft", "energy_above_hull_meV_per_atom": 0, "magnetic_order": "none"}, "notes_on_the_results": {"notes": ["The plasma frequency is 0.64 eV in the ab plane and 0.24 along c, with a root mean square of 0.54. On their own k-mesh, these sums have 0.025 states per eV and atom at the Fermi level.", "The resistivity times λ is 504 × 10⁻¹⁶ Ω m² in the ab plane and 1900 along c, with a harmonic mean of 668. A product of over 999 isn't given as a value, since it is only rough, and the k-mesh's noise can make it far too low.", "In this method it has few carriers, whose number rests on a slight overlap of the bands, so these figures are only rough.", "The remaining notes are on the crystal's structure and ground state.", "The ground state's bands, in r²SCAN, touch or overlap only slightly, and that functional can close a real gap."]}, "run_times": {"this_property": ["r²SCAN single point with band energies, 2 runs (7 atoms, 400 k-points): 13 s (bands at 60 k-points) and 15 s (bands at 157 k-points) on 4 vCPUs (AMD EPYC).", "r²SCAN single point with band energies, 7 runs (7 atoms, 400 k-points): from 7 s (bands at 320 k-points) to 24 s (bands at 2,208 k-points) on 16 vCPUs (AMD EPYC), summing to 72 s.", "BoltzTraP2, band interpolation and Boltzmann transport, 5 runs (7 atoms, 5 bands): from 3 s (60 irreducible k-points) to 40 s (2,208 irreducible k-points) on 4 vCPUs (AMD EPYC), summing to 58 s.", "Together these used 25 vCPU-minutes."]}}